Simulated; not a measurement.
{"material": "P-3m1 HfTe₂(0001) on C2/m In₂Ge₂O₇(110)", "family": "metals on semiconductors and insulators", "design": {"substrate": "In2Ge2O7", "film": "HfTe2", "fit": 1}, "method": "One abrupt interface between two stoichiometric slabs in vacuum, at 0 K, with the film strained to the substrate. Each crystal was relaxed beforehand in r²SCAN+rVV10 in VASP. The learned potential PET-MAD ranked its faces and endings, and with D3 chose the arrangement, and but for a ferromagnet set the film's thinning and inner displacements and each slab's far face, which DFT holds as they are. r²SCAN+rVV10 in our DFT code (PAW, 480 eV, dipole correction) relaxed up to 6 Å on each side of the interface, and the same atoms of each slab alone, for up to three pairs of endings. The values are those of the pair with the highest work of separation less what its two cuts cost in the potential. Band edges are those of the unstrained bulk crystals in HSE06, plus any spin–orbit shift from r²SCAN in VASP, lined up by the atoms' potentials in each slab's middle, and followed to the interface along any field there.", "check_against_measurements": {"summary": "The barriers were compared with published measurements on 249 pairs, whatever face was measured and with a pair's two barriers related by its measured gap, and were 0.45 eV off for electrons and 0.53 for holes (root mean square), with the largest misses on wide gaps. Their differences between two substrates under one metal beat predicting none, though for electrons only narrowly without the gaps of over 5 eV, but those between two metals on one substrate didn't: they were 0.44 eV off against 0.38, though 70% of those measured at 0.2 eV or more had the right sign. The works were compared with those of 62 pairs, mostly from liquid drops on ceramics or glass and then raised by 28% (the median by which the solid metals' calculated surface energies exceed their liquids' measured surface tensions), and were 0.76 J/m² too high on average, most of all on nitrides, SiC and diamond, and their differences were worse than predicting none (1.04 against 0.54 J/m²). The dipole is unchecked. Where two metals' barriers were calculated to differ by 0.65 eV or more, the measured difference was typically a third of that, so a ranking of metals is the calculation's, and may not hold in real contacts. The 25 electron barriers that were calculated at 0.6 eV or less, with 1.5 eV or more for holes, were 0.5 eV too low on average. About a fifth of the library was added after this comparison: most of its magnets, ordered alloys and semimetals, every crystal of over 24 atoms, and those with Pr, Nd or a noble gas. Eleven electron barriers with those metals, seven of them Cr's, were then 0.77 eV off, or 0.43 without Cr on BN, which was 2.2 eV too low. Three more were stopped unfinished.", "properties": {"electron barrier": {"bar": "missed, with an error in a change of substrate of 0.63 eV, against a bar of 0.40 and 1.31 for predicting no change", "least_change_taken_as_resolved": "0.65 eV"}, "hole barrier": {"bar": "missed, with an error in a change of substrate of 0.80 eV, against a bar of 0.40 and 1.71 for predicting no change", "least_change_taken_as_resolved": "0.8 eV"}}, "failed": {"a barrier's change between two metals on one substrate": "an error of 0.44 eV, against a bar of 0.40 and 0.38 for predicting no change", "work of separation": "an error in a change of 1.04 J/m², against a bar of 0.45 and 0.54 for predicting no change"}}, "known_limit": "Against measurements of liquid metals on crystals with a gap, this method's works of separation did worse than predicting no change. They are those of ideal, clean faces, and can be many times the measured ones, above all on diamond, SiC and nitrides.", "warnings": ["Nothing tests whether the two crystals would react, or whether this interface could be grown. Other faces, endings or oxygen contents can give very different values."], "substrate": {"formula": "In2Ge2O7", "space_group": "C2/m", "lattice_lengths_A": [6.693, 8.808, 4.938], "face": "(110)", "cells_in_the_ending": 1, "outer_planes_before_relaxing": "O₂, In at 0.5 Å, Ge at 0.9 Å, O at 1.8 Å", "hse06_gap_eV": 3.88, "spin_orbit_coupling_included": true, "bare_ionisation_energy_eV": 8.88, "bare_electron_affinity_eV": 5.0}, "film": {"formula": "HfTe2", "space_group": "P-3m1", "lattice_lengths_A": [3.964, 3.964, 6.768], "face": "(0001)", "cells_in_the_ending": 1, "outer_planes_before_relaxing": "Te, Hf at 1.7 Å", "bare_work_function_eV": 4.8}, "fit": "6 cells of HfTe₂(0001) on 3 of In₂Ge₂O₇(110), with [11-20] along [1-1-2], in 81.3 Å² and 168 atoms; the film is strained by +3.7% and −4.0% in the plane and +0.4% along its normal", "values": {"electron_barrier_eV": 0.63, "hole_barrier_eV": 3.25, "work_of_separation_J_per_m2": 0.41, "shortest_distance_across_A": 3.03, "interface_dipole_eV": -0.83}, "standard_errors": {}, "definitions": {"electron_barrier_eV": "The substrate's conduction edge less the Fermi level.", "hole_barrier_eV": "The Fermi level less the substrate's valence edge.", "work_of_separation_J_per_m2": "The energy to part the interface into two relaxed slabs, with the film still strained.", "shortest_distance_across_A": "The shortest distance between an atom of the substrate and one of the film.", "interface_dipole_eV": "How far joining raises the film's levels against the substrate's, from where a common vacuum level puts them."}, "search": ["the learned potential PET-MAD, with D3's dispersion, relaxed 32 placings, and has a work of separation of 0.42 J/m² for this one", "In₂Ge₂O₇ ends, before relaxing and in one cell of its face, in O₂, In at 0.5 Å, Ge at 0.9 Å, O at 1.8 Å", "HfTe₂ ends, before relaxing and in one cell of its face, in Te, Hf at 1.7 Å"], "other_endings": [], "bonding": "shortest distance across 3.03 Å (Te–O, the film's atom first); contacts within 1.17 times their covalent radii and 0.7 Å of both atoms' shortest: Te–In 1.2 per nm² at 3.22 Å", "structure": {"cell_A": [[-5.653, 5.485, 0.0], [-9.163, -5.485, 0.0], [0.0, 0.0, 48.0]], "symbols": "O O In Ge O O O Ge In O O O O In Ge O O O Ge In O O O O In Ge O O O Ge In O O O O In Ge O O O Ge In O O O O In Ge O O O Ge In O O O O In Ge O O O Ge In O O O O In Ge O O O Ge In O O O O In Ge O O O Ge In O O O O In Ge O O O Ge In O O O O In Ge O O O Ge In O O O O In Ge O O O Ge In O O O O In Ge O O O Ge In O O Te Hf Te Te Hf Te Te Hf Te Te Hf Te Te Hf Te Te Hf Te Te Hf Te Te Hf Te Te Hf Te Te Hf Te Te Hf Te Te Hf Te", "substrate_atoms": 132, "positions_from_the_learned_potential_A": [[-10.05, 2.61, 7.46], [-6.91, 0.14, 7.72], [-2.97, -1.59, 8.24], [-6.08, 1.52, 8.44], [-7.25, 2.59, 9.26], [-4.97, 0.96, 9.67], [-3.61, -1.41, 10.21], [-4.53, -0.13, 10.96], [-7.81, 2.87, 11.33], [-8.54, 0.97, 11.96], [-6.65, 4.68, 11.76], [-3.36, -1.58, 12.83], [-6.37, 2.07, 12.84], [-7.08, 0.14, 13.37], [-5.4, 3.22, 13.75], [-6.37, 4.42, 14.59], [-9.55, 2.31, 14.98], [-7.79, 0.2, 15.37], [-8.76, 1.39, 16.21], [-7.08, 4.48, 16.59], [-7.79, 2.55, 17.11], [-5.15, 0.71, 17.13], [-7.58, 0.01, 18.08], [-5.66, 3.66, 18.09], [-6.37, 1.73, 18.62], [-3.97, -0.67, 19.0], [-9.88, 0.53, 19.84], [-3.18, -1.59, 20.23], [-7.07, 1.78, 20.62], [-8.04, 2.98, 21.46], [-5.65, 0.58, 21.84], [-7.07, 4.14, 22.36], [-9.38, 2.3, 22.38], [-6.8, 1.53, 23.46], [-4.2, -0.24, 23.24], [-5.64, 3.34, 23.86], [-8.22, 0.89, 24.25], [-9.14, 2.16, 25.02], [-2.85, -0.22, 25.54], [-6.2, 3.61, 25.93], [-1.71, -0.79, 26.73], [-9.82, 2.35, 26.99], [-5.8, 0.57, 27.52], [-8.33, 3.6, 27.74], [-5.11, 2.61, 7.46], [-1.97, 0.14, 7.72], [-12.84, -1.59, 8.24], [-10.31, -3.97, 8.44], [-11.48, -2.89, 9.26], [-9.19, -4.52, 9.67], [-4.33, 4.07, 10.21], [-14.41, -0.13, 10.96], [-12.03, -2.62, 11.33], [-3.6, 0.97, 11.96], [-10.88, -0.8, 11.76], [-4.07, 3.91, 12.83], [-10.6, -3.41, 12.84], [-2.14, 0.14, 13.37], [-9.63, -2.26, 13.75], [-10.6, -1.06, 14.59], [-4.61, 2.31, 14.98], [-2.85, 0.2, 15.37], [-3.82, 1.39, 16.21], [-11.3, -1.01, 16.59], [-2.85, 2.55, 17.11], [-9.38, -4.77, 17.13], [-2.64, 0.01, 18.08], [-9.88, -1.83, 18.09], [-10.59, -3.76, 18.62], [-13.85, -0.67, 19.0], [-4.95, 0.53, 19.84], [-13.06, -1.59, 20.23], [-2.13, 1.78, 20.62], [-3.11, 2.98, 21.46], [-0.71, 0.58, 21.84], [-11.3, -1.35, 22.36], [-4.44, 2.3, 22.38], [-1.85, 1.52, 23.46], [-14.08, -0.24, 23.26], [-9.86, -2.14, 23.86], [-3.27, 0.86, 24.24], [-4.19, 2.14, 25.01], [-12.72, -0.21, 25.54], [-10.42, -1.87, 25.94], [-11.59, -0.78, 26.73], [-4.83, 2.32, 26.98], [-0.9, 0.57, 27.5], [-12.57, -1.86, 27.74], [-9.34, -2.87, 7.46], [-11.85, 0.14, 7.72], [-7.91, -1.59, 8.24], [-11.02, 1.52, 8.44], [-6.54, -2.89, 9.26], [-9.91, 0.96, 9.67], [-8.55, -1.41, 10.21], [-9.47, -0.13, 10.96], [-7.1, -2.62, 11.33], [-7.82, -4.52, 11.96], [-5.94, -0.8, 11.76], [-8.3, -1.58, 12.83], [-11.31, 2.07, 12.84], [-12.02, 0.14, 13.37], [-4.69, -2.26, 13.75], [-5.66, -1.06, 14.59], [-8.84, -3.18, 14.98], [-12.73, 0.2, 15.37], [-8.04, -4.09, 16.21], [-6.37, -1.01, 16.59], [-7.07, -2.94, 17.11], [-10.09, 0.71, 17.13], [-12.52, 0.01, 18.08], [-4.95, -1.83, 18.09], [-11.3, 1.73, 18.62], [-8.91, -0.67, 19.0], [-9.17, -4.96, 19.84], [-8.12, -1.59, 20.23], [-6.36, -3.7, 20.62], [-7.33, -2.5, 21.46], [-10.59, 0.58, 21.84], [-6.36, -1.35, 22.36], [-8.66, -3.18, 22.38], [-11.73, 1.53, 23.46], [-9.15, -0.24, 23.27], [-4.92, -2.14, 23.85], [-13.16, 0.88, 24.24], [-8.42, -3.34, 25.03], [-7.79, -0.16, 25.58], [-5.49, -1.84, 25.91], [-6.64, -0.76, 26.74], [-9.06, -3.16, 27.01], [-10.76, 0.57, 27.49], [-7.59, -1.86, 27.74], [-8.17, 2.35, 40.54], [-3.09, -0.96, 38.79], [-4.84, -2.44, 37.03], [-8.25, 2.51, 33.73], [-3.14, -0.83, 31.94], [-4.94, -2.31, 30.19], [-12.16, 1.44, 40.54], [-7.09, -1.88, 38.79], [-8.84, -3.36, 37.03], [-6.6, -3.87, 33.73], [-7.19, -1.71, 31.95], [-8.96, -3.23, 30.25], [-1.35, 0.52, 40.54], [-11.08, -2.79, 38.79], [-3.67, 1.21, 37.03], [-1.45, 0.66, 33.73], [-11.21, -2.63, 32.0], [-3.74, 1.35, 30.2], [-5.34, -0.39, 40.54], [-5.92, 1.78, 38.79], [-7.67, 0.3, 37.03], [-5.41, -0.25, 33.7], [-6.02, 1.91, 31.95], [-7.77, 0.45, 30.21], [-9.34, -1.31, 40.54], [-9.91, 0.87, 38.79], [-11.66, -0.62, 37.03], [-9.42, -1.16, 33.74], [-9.99, 1.01, 31.99], [-11.76, -0.46, 30.3], [-4.17, 3.27, 40.54], [-13.91, -0.05, 38.79], [-6.5, 3.96, 37.03], [-4.28, 3.39, 33.76], [-13.98, 0.08, 32.01], [-6.54, 4.1, 30.23]], "relaxed_positions_A": [[-10.05, 2.61, 7.46], [-6.91, 0.14, 7.72], [-2.97, -1.59, 8.24], [-6.08, 1.52, 8.44], [-7.25, 2.59, 9.26], [-4.97, 0.96, 9.67], [-3.61, -1.41, 10.21], [-4.53, -0.13, 10.96], [-7.81, 2.87, 11.33], [-8.54, 0.97, 11.96], [-6.65, 4.68, 11.76], [-3.36, -1.58, 12.83], [-6.37, 2.07, 12.84], [-7.08, 0.14, 13.37], [-5.4, 3.22, 13.75], [-6.37, 4.42, 14.59], [-9.55, 2.31, 14.98], [-7.79, 0.2, 15.37], [-8.76, 1.39, 16.21], [-7.08, 4.48, 16.59], [-7.79, 2.55, 17.11], [-5.15, 0.71, 17.13], [-7.58, 0.01, 18.08], [-5.66, 3.66, 18.09], [-6.37, 1.73, 18.62], [-3.97, -0.67, 19.0], [-9.88, 0.53, 19.84], [-3.18, -1.59, 20.23], [-7.07, 1.78, 20.62], [-8.04, 2.98, 21.46], [-5.65, 0.58, 21.84], [-7.07, 4.14, 22.36], [-9.38, 2.3, 22.38], [-6.8, 1.54, 23.45], [-4.19, -0.24, 23.21], [-5.62, 3.34, 23.87], [-8.21, 0.87, 24.24], [-9.14, 2.12, 25.03], [-2.8, -0.33, 25.44], [-6.17, 3.6, 25.93], [-1.71, -0.81, 26.71], [-9.81, 2.35, 27.0], [-5.81, 0.57, 27.49], [-8.33, 3.61, 27.72], [-5.11, 2.61, 7.46], [-1.97, 0.14, 7.72], [-12.84, -1.59, 8.24], [-10.31, -3.97, 8.44], [-11.48, -2.89, 9.26], [-9.19, -4.52, 9.67], [-4.33, 4.07, 10.21], [-14.41, -0.13, 10.96], [-12.03, -2.62, 11.33], [-3.6, 0.97, 11.96], [-10.88, -0.8, 11.76], [-4.07, 3.91, 12.83], [-10.6, -3.41, 12.84], [-2.14, 0.14, 13.37], [-9.63, -2.26, 13.75], [-10.6, -1.06, 14.59], [-4.61, 2.31, 14.98], [-2.85, 0.2, 15.37], [-3.82, 1.39, 16.21], [-11.3, -1.01, 16.59], [-2.85, 2.55, 17.11], [-9.38, -4.77, 17.13], [-2.64, 0.01, 18.08], [-9.88, -1.83, 18.09], [-10.59, -3.76, 18.62], [-13.85, -0.67, 19.0], [-4.95, 0.53, 19.84], [-13.06, -1.59, 20.23], [-2.13, 1.78, 20.62], [-3.11, 2.98, 21.46], [-0.71, 0.58, 21.84], [-11.3, -1.35, 22.36], [-4.44, 2.3, 22.38], [-1.85, 1.54, 23.44], [-14.08, -0.24, 23.23], [-9.84, -2.15, 23.88], [-3.25, 0.84, 24.23], [-4.18, 2.09, 25.02], [-12.68, -0.31, 25.44], [-10.39, -1.88, 25.94], [-11.58, -0.79, 26.7], [-4.82, 2.31, 26.99], [-0.94, 0.58, 27.45], [-12.55, -1.86, 27.72], [-9.34, -2.87, 7.46], [-11.85, 0.14, 7.72], [-7.91, -1.59, 8.24], [-11.02, 1.52, 8.44], [-6.54, -2.89, 9.26], [-9.91, 0.96, 9.67], [-8.55, -1.41, 10.21], [-9.47, -0.13, 10.96], [-7.1, -2.62, 11.33], [-7.82, -4.52, 11.96], [-5.94, -0.8, 11.76], [-8.3, -1.58, 12.83], [-11.31, 2.07, 12.84], [-12.02, 0.14, 13.37], [-4.69, -2.26, 13.75], [-5.66, -1.06, 14.59], [-8.84, -3.18, 14.98], [-12.73, 0.2, 15.37], [-8.04, -4.09, 16.21], [-6.37, -1.01, 16.59], [-7.07, -2.94, 17.11], [-10.09, 0.71, 17.13], [-12.52, 0.01, 18.08], [-4.95, -1.83, 18.09], [-11.3, 1.73, 18.62], [-8.91, -0.67, 19.0], [-9.17, -4.96, 19.84], [-8.12, -1.59, 20.23], [-6.36, -3.7, 20.62], [-7.33, -2.5, 21.46], [-10.59, 0.58, 21.84], [-6.36, -1.35, 22.36], [-8.66, -3.18, 22.38], [-11.74, 1.54, 23.44], [-9.14, -0.24, 23.25], [-4.9, -2.14, 23.86], [-13.14, 0.85, 24.23], [-8.41, -3.38, 25.04], [-7.77, -0.24, 25.51], [-5.47, -1.84, 25.9], [-6.64, -0.77, 26.72], [-9.05, -3.16, 27.02], [-10.8, 0.59, 27.45], [-7.58, -1.87, 27.73], [-8.18, 2.35, 40.49], [-3.11, -0.96, 38.73], [-4.85, -2.44, 36.98], [-8.25, 2.5, 33.72], [-3.15, -0.82, 31.93], [-4.94, -2.32, 30.18], [-12.18, 1.44, 40.49], [-7.1, -1.88, 38.73], [-8.85, -3.36, 36.98], [-6.61, -3.87, 33.72], [-7.19, -1.71, 31.95], [-8.96, -3.23, 30.24], [-1.36, 0.52, 40.49], [-11.1, -2.79, 38.73], [-3.68, 1.21, 36.98], [-1.45, 0.66, 33.72], [-11.2, -2.63, 32.01], [-3.74, 1.35, 30.2], [-5.36, -0.39, 40.49], [-5.93, 1.78, 38.73], [-7.68, 0.3, 36.98], [-5.41, -0.26, 33.68], [-6.01, 1.91, 31.96], [-7.78, 0.45, 30.21], [-9.35, -1.31, 40.49], [-9.93, 0.86, 38.73], [-11.68, -0.62, 36.98], [-9.41, -1.17, 33.72], [-10.0, 1.01, 31.99], [-11.77, -0.47, 30.3], [-4.19, 3.27, 40.49], [-13.92, -0.05, 38.73], [-6.51, 3.95, 36.98], [-4.28, 3.39, 33.75], [-13.99, 0.07, 32.01], [-6.54, 4.1, 30.22]], "largest_force_eV_per_A": 0.051}, "run_times": ["structure search with the learned potential PET-MAD and D3 (168 atoms): 519 s on 16 vCPUs (AMD EPYC).", "r²SCAN+rVV10 potentials and edges of a bulk crystal in our DFT code (11 atoms): 6 s on 16 vCPUs (AMD EPYC).", "HSE06 band edges of a bulk crystal in our DFT code (11 atoms): 14 s on 16 vCPUs (Intel Xeon).", "r²SCAN+rVV10 relaxation of a slab in our DFT code, 3 runs (36 to 168 atoms): 19 to 330 s each on 16 vCPUs (AMD EPYC).", "r²SCAN+rVV10 single point of a slab in our DFT code (168 atoms): 237 s on 60 vCPUs (AMD EPYC).", "r²SCAN+rVV10 single point of a slab in our DFT code, 2 runs (36 to 132 atoms): 88 to 136 s each on 16 vCPUs (Intel Xeon)."]}